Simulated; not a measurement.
{"property": "the binding of an adsorbed atom to a step, and its effect on the step's energy", "crystal": "bcc Mo", "terrace": "(110)", "step": "the step along [1-11]", "guest": "B", "series": ["Adsorbed atoms at the step along [1-11] on Mo(110), by the guest", "B adsorbed at steps, by the surface and its step"], "method": "Plane-wave PAW DFT in VASP 6.6.1, in r²SCAN+rVV10, PBEsol and RPBE, with the datasets B and Mo_pv (made for PBE), a cutoff of 400 eV and 0.3 eV of first-order Methfessel–Paxton smearing, from which the energies are extrapolated to none. In rVV10, b is 11.95. PBEsol relaxed the atoms, keeping their symmetry, until no force passed 0.018 eV/Å, with rough real-space projectors and 8 k-points in the whole zone. Each method's energy is a single point on that structure, stretched to the method's own bulk lattice, on 18 k-points in PBEsol and as dense a mesh in the others. The runs have no spin. There is no spin–orbit, zero-point or thermal term. No reconstruction was tried, though some real faces and edges have one. The slab is a (5 4 -1) vicinal face of 69 atoms, about 5 layers thick with its lowest 33 atoms held, whose terraces are 11.5 Å wide. It has one guest in each 8.1 Å along the steps. All sites share that cell and k-mesh, and the single points have a dipole correction.", "definitions": "The guest was relaxed from 4 hollow, bridge and top sites in the terrace's middle, and from 7 at the step: the hollows beside its edge or its foot, which is the lower terrace's first bare row, and the edge's bridges and tops. Of those starts, 6 were stopped after at most 15 steps, while still moving and over 0.5 eV above the lowest at the same place. Starts that ended alike are listed once, and one that slid to a repeat of a terrace's site nearer to a step is left out, though it can lie lower. Up to three sites at each place, within 0.15 eV of its lowest, then had each method's single point. No vibrations were calculated, so some sites may be saddles. Sites under the surface, at kinks or in place of a host's atom weren't tried, and may lie lower. The binding is the lowest energy in the terrace's middle less the lowest at the step, so a positive one means that the guest gathers at steps. The ratio of occupancies is the Boltzmann factor of that alone, for dilute guests in equilibrium. The change in the step's energy is for moving one guest from the terraces to each 8.1 Å of step. Distances are PBEsol's, with the edge and the terrace's plane taken at the unrelaxed sites, and neighbours' coordinates are along the step, across it towards the lower terrace, and up from the terrace. A change in the work function is from the clean slab's, is converged only to about 0.04 eV, and is left out where a run's density hadn't settled enough for that.", "known_errors": "This method missed our check against 30 observations of whether a guest gathers at steps, which asked it to beat always guessing steps. The sign of r²SCAN+rVV10's binding was right in 27 of the 29 that it was run on, and PBEsol's and RPBE's in 28 of 30, exactly as many as by that guess. Every wrong sign was that of a binding within about 0.06 eV of zero, and r²SCAN+rVV10's for Fe in Pt compared unlike magnetic states. The test is weak: only two of the observed guests stay on terraces, several were seen as rows and not as single atoms, and it doesn't test the binding's size. Those counts are for our usual k-mesh. On a denser one, r²SCAN+rVV10's binding of S on Cu(100) goes from just under zero to 0.02 eV, which makes that sign wrong too. The cell's size is the largest numerical error that we found. In PBEsol tests of guests on Cu, Mo and Ru, terraces about 1.5 times as wide moved the binding by 0.01 to 0.12 eV, which is 5 to 40% of those over 0.1 eV. From five to seven layers, that of Cu in Mo ranged from 0.30 to 0.35 eV. From five to eight, that of In in Cu fell from 0.13 to 0.09 eV, though on a denser k-mesh only from 0.11 to 0.10. Denser meshes moved four guests' bindings by at most 0.02 eV (17%), but that of S on a thinner slab of Cu(100) from 0.03 to 0.06 eV. For 40 guests on Cu and Ag that we chose for their sensitivity to the mesh, one 1.4 times as dense each way as our usual one moved the bindings by a median of 0.03 eV and by at most 0.05 eV, and those over 0.1 eV by 4 to 30%. On Al, a mesh 1.7 times as dense each way as our usual one moved them by up to 0.05 eV, which took that of Ag from 0.25 to 0.20 eV (20%). Relaxing in each method moved those of In and O on Cu, which have no spin, by under 0.01 eV (5%). In r²SCAN+rVV10 it lowered that of Mo in Cu, whose moment differs between methods, by 0.03 eV (19%). Randomly moved starts found no lower site in four cases.", "binding_to_the_step_eV": {"r²SCAN+rVV10": 0.46, "PBEsol": 0.47, "RPBE": 0.39}, "agreement": "The methods agree on its sign, and their range is 19% of their mean.", "lowest_at_the_step": {"r²SCAN+rVV10": "site 2", "PBEsol": "site 2", "RPBE": "site 2"}, "check_of_the_k_mesh": "On the relaxations' mesh, which is about 1.5 times as coarse each way, PBEsol's binding changes by +35 meV (7%), and its energies relative to the terrace by up to 35 meV. The values' own mesh usually errs by much less.", "log10_of_the_ratio_of_the_best_step_site's_occupancy_to_the_best_terrace_site's": {"25 °C": {"r²SCAN+rVV10": 7.8, "PBEsol": 7.9, "RPBE": 6.5}, "200 °C": {"r²SCAN+rVV10": 4.9, "PBEsol": 5.0, "RPBE": 4.1}, "400 °C": {"r²SCAN+rVV10": 3.5, "PBEsol": 3.5, "RPBE": 2.9}}, "change_in_the_step's_energy_at_this_coverage_meV_per_ang": {"r²SCAN+rVV10": -57, "PBEsol": -58, "RPBE": -47}, "clean_step_energy_from_thicker_slabs_meV_per_ang": {"r²SCAN+rVV10": 179, "PBEsol": 168, "RPBE": 142}, "sites": [{"site": 1, "place": "on the terrace", "nearest_atoms": "4 Mo of the terrace at 2.07 to 2.46 Å", "above_the_terrace's_plane_ang": 1.17, "energy_relative_to_the_lowest_on_the_terrace_eV": {"r²SCAN+rVV10": 0.0, "PBEsol": 0.0, "RPBE": 0.0}, "neighbours_from_the_guest_ang": ["Mo -1.01 1.30 -1.26", "Mo 0.93 -1.39 -1.25", "Mo 1.69 1.20 -1.14", "Mo -1.76 -1.28 -1.16"]}, {"site": 2, "place": "at the step", "nearest_atoms": "2 Mo of the foot at 2.14 to 2.31 Å, 1 Mo of the terrace at 2.27 Å and 1 Mo of the edge at 2.29 Å", "beyond_the_edge_ang": 2.17, "above_the_edge_ang": -0.75, "energy_relative_to_the_lowest_on_the_terrace_eV": {"r²SCAN+rVV10": -0.46, "PBEsol": -0.47, "RPBE": -0.39}, "neighbours_from_the_guest_ang": ["Mo 1.18 -0.91 -1.54", "Mo -0.65 1.64 -1.44", "Mo -0.64 -2.13 0.58", "Mo -1.61 -0.84 -1.42", "Mo 2.02 1.64 -1.48", "Mo 2.01 -2.18 0.57"]}], "clean_slab_in_PBEsol": {"work_function_eV": 4.45, "atom_of_the_terrace": {"neighbours_within_3.3_ang": 10, "filled_d_states'_centre_relative_to_the_Fermi_level_eV": -2.32}, "atom_of_the_foot": {"neighbours_within_3.3_ang": 12, "filled_d_states'_centre_relative_to_the_Fermi_level_eV": -2.53}, "atom_of_the_edge": {"neighbours_within_3.3_ang": 8, "filled_d_states'_centre_relative_to_the_Fermi_level_eV": -2.2}}, "bulk_lattices_ang": {"r²SCAN+rVV10": {"a": 3.149}, "PBEsol": {"a": 3.128}, "RPBE": {"a": 3.174}}, "run_times": ["r²SCAN+rVV10 fit of a bulk lattice, in VASP (1 atoms): 108 s on 16 vCPUs (AMD EPYC).", "PBEsol fit of a bulk lattice, in VASP (1 atoms): 34 s on 16 vCPUs (AMD EPYC).", "RPBE fit of a bulk lattice, in VASP (1 atoms): 27 s on 16 vCPUs (Intel Xeon).", "PBEsol relaxation of a slab, in VASP (23 atoms): 602 s on 16 vCPUs (AMD EPYC).", "PBEsol relaxation of a slab, in VASP, which ended unfinished, 9 runs (70 atoms): 1,044 to 1,624 s each on 32 vCPUs (AMD EPYC, Intel Xeon).", "PBEsol relaxation of a slab, in VASP, 5 runs (70 atoms): 689 to 1,088 s each on 32 vCPUs (AMD EPYC, Intel Xeon).", "PBEsol single point of a slab, in VASP, 4 runs (69 to 70 atoms): 595 to 1,593 s each on 32 vCPUs (AMD EPYC).", "r²SCAN+rVV10 single point of a slab, in VASP, 2 runs (70 atoms): 1,728 to 1,806 s each on 32 vCPUs (AMD EPYC).", "RPBE single point of a slab, in VASP, 2 runs (70 atoms): 1,078 to 1,110 s each on 32 vCPUs (AMD EPYC)."]}